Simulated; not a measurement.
{"formula": "TaPd5Cu2", "space_group": "I4/mmm", "property": "phonon spectrum", "method": {"name": "harmonic phonons by finite displacements in r²SCAN", "program": "The DFT code for the forces and phonopy 4.13 for the interpolation, with our own scripts for the force constants and sums", "known_error": "In our tests on crystals that r²SCAN makes metals without moments, the entropy at 298 K was typically 2% from the measured one and at worst 13% too low (13 crystals), the highest optical frequency at Γ, without any longitudinal shift, typically 4% and at worst 14% (14), and the zone's boundary wasn't tested."}, "notes": ["The force constants are from frozen waves at 10 distinct wavevectors, on a superlattice that is at least 11 Å across.", "The electrons are smeared by 0.15 eV, which weakens any anomaly that comes from the Fermi surface.", "The sums over the modes are given whether or not the crystal survives to each temperature, and leave out anharmonicity, thermal expansion and the electrons' part.", "The k-points can move a metal's low modes far: in our tests a denser mesh raised one by half in one metal, and made a large imaginary one real in another.", "An instability that the Fermi surface causes between the calculated wavevectors could be missed, as could a weak one to a uniform strain.", "The Debye temperature is that of a Debye spectrum with the same mean frequency, and can lie far from the usual one, which rests on the sound waves.", "The dispersion's lines are in the reciprocal axes of the conventional cell, and run from Γ up to the wave that doubles the primitive cell. A point with * is interpolated, which is least sure for the lowest branches, and can make a real mode imaginary.", "Wavevectors q are in the reciprocal axes of the conventional cell.", "The values leave out spin–orbit coupling."], "structure": {"cell": {"a": 3.961, "c": 14.518}, "sites": [["Ta", "2a", 0, 0, 0], ["Pd", "2b", 0, 0, 0.5], ["Pd", "8g", 0, 0.5, 0.1303], ["Cu", "4e", 0, 0, 0.2526]], "relaxed_in": "r²SCAN", "starting_structure": "a guess, made by putting other elements into another crystal's structure, and relaxing or resizing it with learned potentials"}, "values": {"has_imaginary_modes": false, "highest_frequency_cm-1": 241, "optical_frequencies_at_gamma_cm-1": [106, 106, 112, 112, 132, 136, 136, 138, 138, 145, 155, 166, 166, 167, 183, 187, 213, 213, 214, 214, 220], "frequencies_at_zone_boundary_cm-1": {"q = (0, 0, 1)": [55, 55, 75, 75, 80, 104, 104, 120, 124, 135, 135, 149, 150, 160, 160, 166, 166, 181, 198, 198, 210, 219, 223, 223], "q = (1/2, 1/2, 0)": [55, 80, 91, 93, 94, 101, 105, 106, 120, 137, 138, 141, 142, 146, 156, 161, 167, 193, 200, 201, 206, 211, 234, 241], "q = (1/2, 0, 1/2)": [85, 87, 96, 98, 104, 112, 120, 121, 127, 138, 144, 146, 152, 158, 167, 168, 173, 185, 191, 202, 206, 206, 210, 215]}, "dispersion_cm-1": {"(ζ, 0, 0)": {"ζ = 0": [0, 0, 0, 106, 106, 112, 112, 132, 136, 136, 137, 137, 145, 155, 166, 166, 167, 183, 187, 213, 213, 214, 214, 220], "ζ = 1/4*": [53, 59, 96, 107, 109, 110, 117, 118, 124, 126, 132, 140, 152, 156, 162, 166, 180, 189, 191, 206, 208, 211, 214, 215], "ζ = 1/2": [85, 88, 91, 101, 108, 113, 114, 122, 132, 137, 138, 148, 156, 158, 165, 168, 174, 184, 191, 202, 205, 206, 211, 215], "ζ = 3/4*": [45, 70, 81, 90, 106, 112, 118, 128, 134, 136, 141, 145, 147, 160, 162, 164, 168, 183, 190, 201, 206, 212, 216, 221], "ζ = 1": [55, 55, 75, 75, 80, 104, 104, 120, 124, 135, 135, 149, 150, 160, 160, 166, 166, 181, 198, 198, 210, 219, 223, 223]}, "(ζ, ζ, 0)": {"ζ = 0": [0, 0, 0, 106, 106, 112, 112, 132, 136, 136, 137, 137, 145, 155, 166, 166, 167, 183, 187, 213, 213, 214, 214, 220], "ζ = 1/8*": [35, 43, 72, 106, 111, 112, 114, 123, 124, 125, 127, 142, 155, 161, 163, 163, 179, 185, 189, 206, 208, 213, 218, 218], "ζ = 1/4": [67, 81, 93, 99, 103, 108, 114, 116, 120, 122, 128, 147, 149, 156, 162, 168, 182, 189, 193, 199, 200, 212, 223, 226], "ζ = 3/8*": [68, 86, 86, 93, 95, 109, 110, 114, 114, 131, 135, 143, 146, 150, 157, 159, 179, 191, 191, 199, 208, 209, 232, 235], "ζ = 1/2": [55, 80, 91, 93, 94, 101, 105, 106, 120, 137, 138, 141, 142, 146, 156, 161, 167, 193, 200, 201, 206, 211, 234, 241]}, "(0, 0, ζ)": {"ζ = 0": [0, 0, 0, 106, 106, 112, 112, 132, 136, 136, 137, 137, 145, 155, 166, 166, 167, 183, 187, 213, 213, 214, 214, 220], "ζ = 1/4*": [16, 16, 25, 103, 103, 111, 111, 131, 134, 134, 143, 143, 145, 155, 159, 166, 166, 182, 193, 209, 209, 217, 217, 219], "ζ = 1/2": [32, 32, 48, 94, 94, 108, 108, 129, 134, 134, 145, 146, 151, 151, 153, 166, 166, 181, 202, 204, 204, 219, 220, 220], "ζ = 3/4*": [46, 46, 69, 83, 83, 105, 105, 125, 129, 135, 135, 148, 152, 157, 157, 166, 166, 181, 200, 200, 208, 219, 222, 222], "ζ = 1": [55, 55, 75, 75, 80, 104, 104, 120, 124, 135, 135, 149, 150, 160, 160, 166, 166, 181, 198, 198, 210, 219, 223, 223]}}, "density_of_states": {"bin_width_cm-1": 20, "percent_of_modes": [0, 1, 2, 5, 10, 15, 15, 13, 12, 11, 13, 5, 0]}, "mean_frequency_cm-1": 148, "mean_frequency_by_element_cm-1": {"Ta": 109, "Pd": 151, "Cu": 159}, "debye_temperature_of_the_mean_frequency_K": 284, "widest_gap_cm-1": 0, "zero_point_energy_meV_per_atom": 27.5, "vibrational_free_energy_meV_per_atom": {"50 K": 27, "100 K": 23, "200 K": 3, "298 K": -29, "600 K": -169, "1000 K": -415}, "vibrational_entropy_J_per_K_mol_atoms": {"50 K": 3.3, "100 K": 12.0, "200 K": 26.1, "298 K": 35.4, "600 K": 52.4, "1000 K": 65.1}, "isochoric_heat_capacity_J_per_K_mol_atoms": {"50 K": 7.8, "100 K": 17.2, "200 K": 22.6, "298 K": 23.8, "600 K": 24.7, "1000 K": 24.8}, "isochoric_specific_heat_at_298_K_J_per_g_K": 0.227, "mean_on_site_force_constant_N_per_m": {"Ta": 136, "Pd": 158, "Cu": 101}, "rms_displacement_along_one_axis_at_298_K_Å": {"Ta": 0.068, "Pd": 0.07, "Cu": 0.082}, "rms_displacement_along_one_axis_at_0_K_Å": {"Ta": 0.031, "Pd": 0.035, "Cu": 0.043}, "rms_displacement_by_axis_at_298_K_Å": {"Ta": {"c": 0.073, "perpendicular to c": 0.065}, "Pd": {"c": 0.074, "perpendicular to c": 0.068}, "Cu": {"c": 0.073, "perpendicular to c": 0.086}}}, "ground_state": {"method": "r²SCAN", "program": "dft", "energy_above_hull_meV_per_atom": 0, "magnetic_order": "none"}, "notes_on_the_results": {"notes": ["The zone's boundary is listed only where a wave doubles the cell. The softest mode there has 65% of its kinetic energy on Pd and 34% on Ta, and moves the atoms mostly perpendicular to c.", "The spectrum has no gap wider than 6 cm⁻¹."]}, "run_times": {"this_property": ["r²SCAN single point (8 atoms, 1,024 k-points): 13 s on 4 vCPUs (AMD EPYC).", "r²SCAN single point, 49 runs: from 17 s (8 atoms, 1,024 k-points) to 2.1 min (32 atoms, 256 k-points) on 16 vCPUs (AMD EPYC), summing to 56 min.", "phonopy, phonon spectrum and thermal properties from given force constants (8 atoms): 2 s on 4 vCPUs (AMD EPYC).", "phonopy, phonon density of states from given force constants (8 atoms): 2 s on 4 vCPUs (AMD EPYC).", "phonopy, phonon dispersion from given force constants (8 atoms): 2 s on 4 vCPUs (AMD EPYC).", "Together these used 15 vCPU-hours."]}}